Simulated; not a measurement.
{"series": "Selective deposition: Ru(dmbd)(CO)₃ [tricarbonyl(2,3-dimethylbutadiene)ruthenium] on a layer of AcOH [acetic acid] on each surface", "what_changes": "the surface", "about": "These values are gathered from the members' own records, and the series may have further members that aren't given here. A pair of members is compared in the methods that have both. The methods disagree on it if two put it in opposite orders, each by more than any stated margin, and it's otherwise too close to tell if one is within that margin. Signs are counted likewise. A percentage is null where the mean size is within the margin. Agreement between methods doesn't show that they're right.", "quantities": [{"quantity": "the whole precursor's adsorption energy on the full layer, in eV", "methods_and_checks": ["Plane-wave PAW DFT on slabs in the DFT code. Learned potentials proposed the structures, r²SCAN+rVV10 converged them, and any other method is a single point on those. Energies have no zero-point terms. Each member has the fastest of its searched reactions, by transition-state theory at 250 °C and 10 Pa, so the sort can change along the series. A product can fall back until its by-product leaves, or until a further step uses it up, which is assumed to take a second. An H atom that splits off an arriving molecule on a metal is assumed not to return. The layer is one packing in a small periodic cell, on an ideal slab, and a missing molecule repeats in every cell. A real layer has a range of gaps, and boundaries and dirt, and can spread aside to make room. A co-reactant can also change it, as by hydrolysing a silane's remaining ligands. So these numbers don't say whether a real film grows. No barrier in a layer has been checked against a measurement. Forty cases on layers were searched again, from another seed and with twice the effort. In r²SCAN+rVV10, 76 bound states moved by 0.06 eV on average (5% of the binding), and three were lower by 0.2 to 0.9 eV. 126 reactions' tops moved by 0.15 eV (13% of their mean distance from the gas's level): 12 were lower by 0.2 to 1.3 eV, and 14 higher by 0.2 to 1.0. So the fastest rate at 250 °C moved over a hundredfold on 17 of 75 faces. Both searches share their potentials and their rules for sites, and can miss the same path. These are calculated steps on ideal slabs, and no forecast of whether or where a film grows, even where the methods agree. A rule that we built on such steps called 22 of 50 published cases of selective deposition rightly (44%), where always saying “no selectivity” gets 25."], "members": [{"member": "amorphous SiO₂ with 4.1 OH per nm²", "r²SCAN+rVV10": -0.78, "rev-vdW-DF2": -0.64, "optB88-vdW": -0.97, "HSE06-D3(BJ)": -0.78, "ωB97M-V": -0.84}, {"member": "amorphous Si₃N₄ with 4.3 NH₂ and 4.3 NH per nm²", "r²SCAN+rVV10": -0.73, "rev-vdW-DF2": -0.61, "optB88-vdW": -0.92, "HSE06-D3(BJ)": -0.71, "ωB97M-V": -0.8}, {"member": "bare Cu(111)", "r²SCAN+rVV10": -0.44, "rev-vdW-DF2": -0.37, "optB88-vdW": -0.56}, {"member": "bare Ru(0001)", "r²SCAN+rVV10": -0.45, "rev-vdW-DF2": -0.36, "optB88-vdW": -0.57}, {"member": "bare TiN(100)", "r²SCAN+rVV10": -0.46, "rev-vdW-DF2": -0.3, "optB88-vdW": -0.55}, {"member": "methylated amorphous SiO₂ (a model of SiOCH), with 2.8 Si–CH₃ and 1.4 OH per nm²", "r²SCAN+rVV10": -0.59, "rev-vdW-DF2": -0.51, "optB88-vdW": -0.84, "HSE06-D3(BJ)": -0.68, "ωB97M-V": -0.67}], "agreement": {"margin": 0.1, "all methods": {"on_each_member's_sign": {"agree": 6, "disagree": 0}, "on_each_pair's_order": {"agree": 9, "disagree": 0, "too_close_to_tell": 6}}, "rev-vdW-DF2 against r²SCAN+rVV10": {"on_each_member's_sign": {"agree": 6, "disagree": 0}, "on_each_pair's_order": {"agree": 10, "disagree": 0, "too_close_to_tell": 5}, "mean_difference": 0.11, "mean_absolute_difference_as_percent_of_the_mean_size": 19.1, "mean_absolute_difference_in_changes_between_members_as_percent_of_their_mean_size": 24.7}, "optB88-vdW against r²SCAN+rVV10": {"on_each_member's_sign": {"agree": 6, "disagree": 0}, "on_each_pair's_order": {"agree": 10, "disagree": 0, "too_close_to_tell": 5}, "mean_difference": -0.16, "mean_absolute_difference_as_percent_of_the_mean_size": 27.8, "mean_absolute_difference_in_changes_between_members_as_percent_of_their_mean_size": 40.4}, "HSE06-D3(BJ) against r²SCAN+rVV10": {"on_each_member's_sign": {"agree": 3, "disagree": 0}, "on_each_pair's_order": {"agree": 0, "disagree": 0, "too_close_to_tell": 3}, "mean_difference": -0.0233, "mean_absolute_difference_as_percent_of_the_mean_size": 5.2, "mean_absolute_difference_in_changes_between_members_as_percent_of_their_mean_size": 57.9}, "ωB97M-V against r²SCAN+rVV10": {"on_each_member's_sign": {"agree": 3, "disagree": 0}, "on_each_pair's_order": {"agree": 2, "disagree": 0, "too_close_to_tell": 1}, "mean_difference": -0.07, "mean_absolute_difference_as_percent_of_the_mean_size": 10.0, "mean_absolute_difference_in_changes_between_members_as_percent_of_their_mean_size": 10.5}}}, {"quantity": "the energy of the fastest reaction's top on the full layer, from the reactants, in eV", "methods_and_checks": ["Plane-wave PAW DFT on slabs in the DFT code. Learned potentials proposed the structures, r²SCAN+rVV10 converged them, and any other method is a single point on those. Energies have no zero-point terms. Each member has the fastest of its searched reactions, by transition-state theory at 250 °C and 10 Pa, so the sort can change along the series. A product can fall back until its by-product leaves, or until a further step uses it up, which is assumed to take a second. An H atom that splits off an arriving molecule on a metal is assumed not to return. The layer is one packing in a small periodic cell, on an ideal slab, and a missing molecule repeats in every cell. A real layer has a range of gaps, and boundaries and dirt, and can spread aside to make room. A co-reactant can also change it, as by hydrolysing a silane's remaining ligands. So these numbers don't say whether a real film grows. No barrier in a layer has been checked against a measurement. Forty cases on layers were searched again, from another seed and with twice the effort. In r²SCAN+rVV10, 76 bound states moved by 0.06 eV on average (5% of the binding), and three were lower by 0.2 to 0.9 eV. 126 reactions' tops moved by 0.15 eV (13% of their mean distance from the gas's level): 12 were lower by 0.2 to 1.3 eV, and 14 higher by 0.2 to 1.0. So the fastest rate at 250 °C moved over a hundredfold on 17 of 75 faces. Both searches share their potentials and their rules for sites, and can miss the same path. These are calculated steps on ideal slabs, and no forecast of whether or where a film grows, even where the methods agree. A rule that we built on such steps called 22 of 50 published cases of selective deposition rightly (44%), where always saying “no selectivity” gets 25."], "members": [{"member": "amorphous SiO₂ with 4.1 OH per nm²", "note": "[C₂H₃O₂]* + Ru(dmbd)(CO)₃ → [C₂H₃O₂]Ru(dmbd)(CO)₂* + CO, where the inhibitor's group is in square brackets.", "r²SCAN+rVV10": 0.94, "rev-vdW-DF2": 1.03, "optB88-vdW": 0.66, "HSE06-D3(BJ)": 1.01, "ωB97M-V": 0.85}, {"member": "amorphous Si₃N₄ with 4.3 NH₂ and 4.3 NH per nm²", "note": "Ru(dmbd)(CO)₃ → RuC₉H₁₀O₃(NH₂)*, with what it took from the face in brackets.", "rev-vdW-DF2": 1.08, "optB88-vdW": 0.81, "HSE06-D3(BJ)": 0.96, "ωB97M-V": 0.97}, {"member": "bare Cu(111)", "note": "[C₂H₃O₂]* + Ru(dmbd)(CO)₃ → [C₂H₃O₂]Ru(dmbd)(CO)₂* + CO, where the inhibitor's group is in square brackets.", "r²SCAN+rVV10": 1.52, "rev-vdW-DF2": 1.56, "optB88-vdW": 1.24}, {"member": "bare Ru(0001)", "note": "[C₂H₃O₂]* + Ru(dmbd)(CO)₃ → [C₂H₃O₂]Ru(dmbd)(CO)₂* + CO, where the inhibitor's group is in square brackets.", "r²SCAN+rVV10": 1.95, "rev-vdW-DF2": 2.04, "optB88-vdW": 1.73}, {"member": "bare TiN(100)", "note": "Ru(dmbd)(CO)₃ → Ru(dmbd)(CO)₂* + CO*. Its top is a constrained structure, and no saddle.", "r²SCAN+rVV10": 2.86, "rev-vdW-DF2": 3.24, "optB88-vdW": 2.8}, {"member": "methylated amorphous SiO₂ (a model of SiOCH), with 2.8 Si–CH₃ and 1.4 OH per nm²", "note": "Ru(dmbd)(CO)₃ → Ru(dmbd)(CO)₂* + CO.", "r²SCAN+rVV10": 1.05, "rev-vdW-DF2": 1.15, "optB88-vdW": 0.8, "HSE06-D3(BJ)": 1.04, "ωB97M-V": 0.85}]}, {"quantity": "the whole precursor's adsorption energy on the layer with one molecule missing, in eV", "methods_and_checks": ["Plane-wave PAW DFT on slabs in the DFT code. Learned potentials proposed the structures, r²SCAN+rVV10 converged them, and any other method is a single point on those. Energies have no zero-point terms. Each member has the fastest of its searched reactions, by transition-state theory at 250 °C and 10 Pa, so the sort can change along the series. A product can fall back until its by-product leaves, or until a further step uses it up, which is assumed to take a second. An H atom that splits off an arriving molecule on a metal is assumed not to return. The layer is one packing in a small periodic cell, on an ideal slab, and a missing molecule repeats in every cell. A real layer has a range of gaps, and boundaries and dirt, and can spread aside to make room. A co-reactant can also change it, as by hydrolysing a silane's remaining ligands. So these numbers don't say whether a real film grows. No barrier in a layer has been checked against a measurement. Forty cases on layers were searched again, from another seed and with twice the effort. In r²SCAN+rVV10, 76 bound states moved by 0.06 eV on average (5% of the binding), and three were lower by 0.2 to 0.9 eV. 126 reactions' tops moved by 0.15 eV (13% of their mean distance from the gas's level): 12 were lower by 0.2 to 1.3 eV, and 14 higher by 0.2 to 1.0. So the fastest rate at 250 °C moved over a hundredfold on 17 of 75 faces. Both searches share their potentials and their rules for sites, and can miss the same path. These are calculated steps on ideal slabs, and no forecast of whether or where a film grows, even where the methods agree. A rule that we built on such steps called 22 of 50 published cases of selective deposition rightly (44%), where always saying “no selectivity” gets 25."], "members": [{"member": "amorphous SiO₂ with 4.1 OH per nm²", "r²SCAN+rVV10": -0.74, "rev-vdW-DF2": -0.65, "optB88-vdW": -0.97, "HSE06-D3(BJ)": -0.76, "ωB97M-V": -0.78}, {"member": "amorphous Si₃N₄ with 4.3 NH₂ and 4.3 NH per nm²", "r²SCAN+rVV10": -0.78, "rev-vdW-DF2": -0.68, "HSE06-D3(BJ)": -0.82, "ωB97M-V": -0.82}, {"member": "bare Cu(111)", "r²SCAN+rVV10": -0.63, "rev-vdW-DF2": -0.49, "optB88-vdW": -0.79}, {"member": "bare Ru(0001)", "r²SCAN+rVV10": -0.54, "rev-vdW-DF2": -0.37, "optB88-vdW": -0.64}, {"member": "bare TiN(100)", "r²SCAN+rVV10": -1.25, "rev-vdW-DF2": -0.99, "optB88-vdW": -1.39}]}, {"quantity": "the energy of the fastest reaction's top on the layer with one molecule missing, from the reactants, in eV", "methods_and_checks": ["Plane-wave PAW DFT on slabs in the DFT code. Learned potentials proposed the structures, r²SCAN+rVV10 converged them, and any other method is a single point on those. Energies have no zero-point terms. Each member has the fastest of its searched reactions, by transition-state theory at 250 °C and 10 Pa, so the sort can change along the series. A product can fall back until its by-product leaves, or until a further step uses it up, which is assumed to take a second. An H atom that splits off an arriving molecule on a metal is assumed not to return. The layer is one packing in a small periodic cell, on an ideal slab, and a missing molecule repeats in every cell. A real layer has a range of gaps, and boundaries and dirt, and can spread aside to make room. A co-reactant can also change it, as by hydrolysing a silane's remaining ligands. So these numbers don't say whether a real film grows. No barrier in a layer has been checked against a measurement. Forty cases on layers were searched again, from another seed and with twice the effort. In r²SCAN+rVV10, 76 bound states moved by 0.06 eV on average (5% of the binding), and three were lower by 0.2 to 0.9 eV. 126 reactions' tops moved by 0.15 eV (13% of their mean distance from the gas's level): 12 were lower by 0.2 to 1.3 eV, and 14 higher by 0.2 to 1.0. So the fastest rate at 250 °C moved over a hundredfold on 17 of 75 faces. Both searches share their potentials and their rules for sites, and can miss the same path. These are calculated steps on ideal slabs, and no forecast of whether or where a film grows, even where the methods agree. A rule that we built on such steps called 22 of 50 published cases of selective deposition rightly (44%), where always saying “no selectivity” gets 25."], "members": [{"member": "amorphous SiO₂ with 4.1 OH per nm²", "note": "[C₂H₃O₂]* + Ru(dmbd)(CO)₃ → [C₂H₃O₂]Ru(dmbd)(CO)₂* + CO, where the inhibitor's group is in square brackets.", "r²SCAN+rVV10": 0.99, "rev-vdW-DF2": 1.08, "optB88-vdW": 0.79, "HSE06-D3(BJ)": 1.14, "ωB97M-V": 0.98}, {"member": "amorphous Si₃N₄ with 4.3 NH₂ and 4.3 NH per nm²", "note": "[C₂H₃O₂]* + Ru(dmbd)(CO)₃ → [C₂H₃O₂]Ru(dmbd)(CO)₂* + CO, where the inhibitor's group is in square brackets.", "r²SCAN+rVV10": 1.01, "rev-vdW-DF2": 1.14, "optB88-vdW": 0.79, "HSE06-D3(BJ)": 1.13, "ωB97M-V": 0.89}, {"member": "bare Cu(111)", "note": "[C₂H₃O₂]* + Ru(dmbd)(CO)₃ → [C₂H₃O₂]Ru(dmbd)(CO)₂* + CO, where the inhibitor's group is in square brackets.", "r²SCAN+rVV10": 1.44, "rev-vdW-DF2": 1.5, "optB88-vdW": 1.2}, {"member": "bare Ru(0001)", "note": "Ru(dmbd)(CO)₃ → C₉H₉O₃Ru* + H*, by C–H scission. Its product has a RuC₉H₉O₃ with no bond to the face or the layer. Whether that would stay wasn't calculated.", "r²SCAN+rVV10": 1.53, "rev-vdW-DF2": 1.82, "optB88-vdW": 1.57}, {"member": "bare TiN(100)", "note": "Ru(dmbd)(CO)₃ → Ru(dmbd)(CO)₂* + CO*. It rises to its products."}], "agreement": {"margin": 0.1, "all methods": {"on_each_member's_sign": {"agree": 4, "disagree": 0}, "on_each_pair's_order": {"agree": 4, "disagree": 0, "too_close_to_tell": 2}}, "rev-vdW-DF2 against r²SCAN+rVV10": {"on_each_member's_sign": {"agree": 4, "disagree": 0}, "on_each_pair's_order": {"agree": 4, "disagree": 0, "too_close_to_tell": 2}, "mean_difference": 0.143, "mean_absolute_difference_as_percent_of_the_mean_size": 11.5, "mean_absolute_difference_in_changes_between_members_as_percent_of_their_mean_size": 35.6}, "optB88-vdW against r²SCAN+rVV10": {"on_each_member's_sign": {"agree": 4, "disagree": 0}, "on_each_pair's_order": {"agree": 4, "disagree": 0, "too_close_to_tell": 2}, "mean_difference": -0.155, "mean_absolute_difference_as_percent_of_the_mean_size": 14.1, "mean_absolute_difference_in_changes_between_members_as_percent_of_their_mean_size": 42.0}, "HSE06-D3(BJ) against r²SCAN+rVV10": {"on_each_member's_sign": {"agree": 2, "disagree": 0}, "on_each_pair's_order": {"agree": 0, "disagree": 0, "too_close_to_tell": 1}, "mean_difference": 0.135, "mean_absolute_difference_as_percent_of_the_mean_size": 13.5, "mean_absolute_difference_in_changes_between_members_as_percent_of_their_mean_size": null}, "ωB97M-V against r²SCAN+rVV10": {"on_each_member's_sign": {"agree": 2, "disagree": 0}, "on_each_pair's_order": {"agree": 0, "disagree": 0, "too_close_to_tell": 1}, "mean_difference": -0.065, "mean_absolute_difference_as_percent_of_the_mean_size": 6.5, "mean_absolute_difference_in_changes_between_members_as_percent_of_their_mean_size": null}}}]}